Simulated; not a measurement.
{"reaction": "RuCl2(CO)3 + SiH3N(CH3)2 → Ru(N(CH3)2)Cl(CO)3 + SiH3Cl", "what": "Exchange of ligands in the gas: Cl on Ru changes places with N(CH3)2 on the Si of SiH3N(CH3)2.", "about": "One reaction of two uncharged molecules in the gas. The first is a precursor for atomic layer or chemical vapour deposition, a fragment of one or the product of its earlier exchanges, and the other a co-reactant, etchant, by-product or radical that it may meet. Such reactions run where doses overlap, and are only analogues of those on a surface. The reaction was listed by rule, so the same pair may react faster in another way, and its molecules may never have been made. Each is taken as a monomer, though some, such as BH3 and many of Al's, dimerise. Formulas show which atoms are joined, and no multiple bonds.", "method": {"program": "PySCF 2.15.1, in Gaussian basis sets with density fitting. Elements beyond Kr have scalar-relativistic core potentials, and lighter ones no relativity.", "search": "The learned potential OrbMol-v2 searched each molecule's shapes, conformers and spins. It sought the path from random guesses with the bonds half made, and by drawing the free molecules together, and followed each saddle down on both sides. Isomers of one complex are taken to interconvert freely.", "structures": "The lowest few forms of each molecule and the lowest path's saddles were relaxed in ωB97X-D3(BJ), in def2-TZVP with def2-SVP on C and H. So were that path's intermediates, and the reactants' complex and the deepest one where the potential binds them by over 34 kJ/mol, in one whole spin. That functional also gave the harmonic vibrations (by finite differences), the dipoles, the Mayer bond orders and the Hirshfeld charges, whose free atoms are spherical, spin-restricted Hartree–Fock ones. A structure that is marked as repeated is ωB97X-V's instead, as are its vibrations.", "energies": "Single points on those structures in def2-TZVPD, with no counterpoise correction. ωB97M-V is the main method, and each molecule has the spin that is lowest in it. Open shells are unrestricted, and so is a singlet saddle, pair's complex or molecule with a partly filled d shell, where ωB97X-D3(BJ) finds that lower. Those states were tested for stability only in that functional, from which the others start. The d⁰ molecules of Cr, Ru and Os were tested too, unless a doubt says otherwise, but are taken as open shells only where all four functionals prefer that by 8 kJ/mol or more, since exact exchange favours it. Other singlet molecules are restricted and untested. r²SCAN has no exact exchange, and usually puts barriers too low. Spin–orbit coupling is left out, but for the levels of free O, OH and halogen atoms, which are from separate first-order PBE0 runs in our DFT code.", "CCSD(T)": "On restricted Hartree–Fock orbitals with a frozen core, in def2-TZVPP, plus MP2's change on going to def2-QZVPP. It isn't extrapolated to a complete basis. Transition metals' outer s and p shells, and the d shells of Ga to Br and In to I, are correlated in these valence bases with no counterpoise correction, which overbinds their saddles and complexes (by up to 26 kJ/mol, or 39%, in a few tests in MP2).", "thermal_terms": "Ideal gases at 1 bar, of rigid rotors with unscaled harmonic vibrations, each in one conformer. The entropy of modes under about 100 cm⁻¹ is damped by Grimme's formula. All the methods share these terms.", "rates": "Transition-state theory from the free reactants over each saddle, with Eckart's tunnelling. That is in series with their meeting, as hard spheres 5 Å across, and with the products' parting, by detailed balance with such a meeting (or for a single product, with its falling apart at kT/h). They're forward rates, in the limit of high pressure, with any complex in a steady state. An error of 10 kJ/mol changes one eightfold at 300 °C. The shared entropies' error can be tenfold too, and isn't in the spread."}, "known_errors": ["Against measurements on small molecules, ωB97M-V missed three of our five marks. Its reaction enthalpies are off by 7 kJ/mol on average (8%) in 27 cases with no transition metal, which passed, and by 20 (24%) in 14 with one, which missed. Its 16 rates of abstraction are off threefold on average, which passed. Its 12 other rates are off twentyfold, and their changes between like cases by 106%, which missed. The worst are its only two of transition metals: Ti(NMe2)4 with NH3 is ten million times too slow, for no known reason, and Fe(CO)4 with H2, which changes spin, 20,000 times too fast. Its 20 activation energies are off by 7 kJ/mol (42%), which missed. In that order CCSD(T), which lacks that Ti case, is off by 6%, 16%, elevenfold, eightfold and 21%. Four more cases have no calculated rate. Nearly all the rates are of silanes and germanes, and none is of Mo, W, Ru, Rh or Ir, nor of an exchange between centres, a silylation, an addition to an oxo or a transfer of O.", "In 47 random cases with a rate, most of them small, a separate search from other random starts gave one over ten times higher in 1 (2%), by 300,000 times, and over ten times lower in 2.", "DFT refines only the potential's lowest saddle for a stage, unless that fails. "], "molecules": {"RuCl2(CO)3": {"spin": "singlet", "reacting_bonds": ["Ru–Cl 2.31 Å, order 0.95"], "charges_e": ["Ru +0.39"], "dipole_D": 5.61, "symmetry_number": 1}, "SiH3N(CH3)2": {"spin": "singlet", "reacting_bonds": ["Si–N 1.72 Å, order 1.11"], "charges_e": ["Si +0.34"], "dipole_D": 1.06, "symmetry_number": 1}, "Ru(N(CH3)2)Cl(CO)3": {"spin": "singlet", "reacting_bonds": ["Ru–N 1.93 Å, order 0.86"], "charges_e": ["Ru +0.36"], "dipole_D": 4.23, "symmetry_number": 1}, "SiH3Cl": {"spin": "singlet", "reacting_bonds": ["Si–Cl 2.05 Å, order 1.13"], "charges_e": ["Si +0.34"], "dipole_D": 1.34, "symmetry_number": 3}}, "reaction_enthalpy_at_298_K_kJ_mol": {"ωB97M-V": 5.3, "PW6B95-D3(BJ)": -2.0, "PBE0-D3(BJ)": -5.4, "r²SCAN-D4": -14.9, "CCSD(T)": -22.0, "range": "27.3 kJ/mol, 275% of their mean size", "signs": "differ"}, "of_which_zero_point_kJ_mol": 1.4, "reaction_entropy_at_298_K_J_mol_K": -25.4, "ωB97M-V_reaction_free_energy_at_1_bar_kJ_mol": {"100 °C": 14.9, "200 °C": 17.6, "300 °C": 20.4, "400 °C": 23.1}, "paths": [{"whole_spin": "singlet", "tries": 64, "path": "The lowest found. A lower one may exist.", "stages": [{"repeated": "So it was repeated in ωB97X-V, which gave any structure and vibrations here.", "no_barrier": "On the potential the free products can fall together into the reactants' complex with no barrier. ωB97X-V single points at 23 places on that approach, from +0 to -152 kJ/mol over those molecules in their lowest spins (with the zero of the first run), show none over 4 kJ/mol, though one between two of them wouldn't show, and that functional and basis tend to bind more than ωB97M-V does."}], "lowest_complexes_found": [{"what": "the reactants' complex", "enthalpy_over_the_free_reactants_at_298_K_kJ_mol": {"ωB97M-V": -143.5, "PW6B95-D3(BJ)": -129.5, "PBE0-D3(BJ)": -127.2, "r²SCAN-D4": -125.2, "range": "18.3 kJ/mol, 14% of their mean size", "signs": "agree"}, "entropy_at_298_K_J_mol_K": -214.5, "parting": ["Ru–Cl 2.38 Å, order 0.81", "Si–N 1.83 Å, order 0.82"], "forming": ["Ru–N 2.20 Å, order 0.34", "Si–Cl 2.98 Å, order 0.14"], "charge_on_the_first_reactants_atoms_e": -0.11}]}], "rates": {"no_saddle": "The methods enter only by the reaction's free energy, so their agreement says nothing of the rate's error.", "°C": [100, 200, 300, 400], "log10_rate_constant_cm3_per_molecule_and_s": {"ωB97M-V": [-11.6, -11.4, -11.3, -11.2], "PW6B95-D3(BJ)": [-10.6, -10.6, -10.6, -10.6], "PBE0-D3(BJ)": [-10.2, -10.3, -10.4, -10.4], "r²SCAN-D4": [-9.6, -9.7, -9.7, -9.8], "CCSD(T)": [-9.5, -9.5, -9.5, -9.6], "range": [2.1, 1.9, 1.8, 1.6]}, "ωB97M-V_log10_chance_per_collision": [-2.1, -1.9, -1.8, -1.8], "ωB97M-V_limited_at_300_°C_by": "the products' parting, so this is only a ceiling, and the need to line up can make the real rate far lower"}, "doubts": ["Some of these results are doubtful; see the notes after them."], "notes_on_the_results": {"doubts": ["At 100 °C and 1 bar a complex's free energy in ωB97M-V is 63 kJ/mol under both the free reactants' and the products'. So once collisions have cooled it the pair can be held there, and the products may come far more slowly than this rate, which counts only free reactants."]}, "run_times": ["search over shapes, conformers and spins, with the learned potential OrbMol-v2, 4 runs (5 to 17 atoms): 12 to 91 s each on 4 vCPUs (AMD EPYC, Intel Xeon).", "ωB97X-D3(BJ) relaxations and vibrations, and single points in four functionals, in PySCF (9 atoms): 884 s on 8 vCPUs (AMD EPYC).", "ωB97X-D3(BJ) relaxations and vibrations, and single points in four functionals, in PySCF, 2 runs (5 to 13 atoms): 37 to 245 s each on 4 vCPUs (AMD EPYC).", "ωB97X-D3(BJ) relaxations and vibrations, and single points in four functionals, in PySCF (17 atoms): 3,419 s on 16 vCPUs (Intel Xeon).", "search for a reaction's path, with the learned potential OrbMol-v2 (22 atoms): 651 s on 16 vCPUs (AMD EPYC).", "ωB97X-D3(BJ) single points along a path, and a saddle search from its top, in PySCF (22 atoms): 11,466 s on 16 vCPUs (AMD EPYC).", "ωB97X-V single points along a path, in PySCF (22 atoms): 2,424 s on 32 vCPUs (AMD EPYC).", "ωB97X-D3(BJ) relaxation of a complex, its vibrations, and single points in four functionals, in PySCF (22 atoms): 3,165 s on 16 vCPUs (AMD EPYC).", "CCSD(T) in a triple-zeta basis, and MP2 in that and a quadruple-zeta one, in PySCF (9 atoms): 2,289 s on 16 vCPUs (AMD EPYC).", "CCSD(T) in a triple-zeta basis, and MP2 in that and a quadruple-zeta one, in PySCF (13 atoms): 349 s on 8 vCPUs (AMD EPYC).", "search for forms with the ligands in other places, with the learned potential OrbMol-v2 (17 atoms): 18 s on 4 vCPUs (Intel Xeon).", "CCSD(T) in a triple-zeta basis, and MP2 in that and a quadruple-zeta one, in PySCF (17 atoms): 9,199 s on 32 vCPUs (Intel Xeon).", "CCSD(T) in a triple-zeta basis, and MP2 in that and a quadruple-zeta one, in PySCF (5 atoms): 24 s on 4 vCPUs (AMD EPYC)."]}